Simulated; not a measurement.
{"series": "Adsorption of the compounds M(NMe2)4 on bare rutile TiO₂(110)", "what_changes": "the central atom M", "about": "These values are gathered from the members' own records, and the series may have further members that aren't given here. A pair of members is compared in the methods that have both. The methods disagree on it if two put it in opposite orders, each by more than any stated margin, and it's otherwise too close to tell if one is within that margin. Signs are counted likewise. A percentage is null where the mean size is within the margin. Agreement between methods doesn't show that they're right.", "quantities": [{"quantity": "adsorption energy, in eV", "methods_and_checks": ["Plane-wave PAW DFT, with one adsorbate in a periodic slab's cell. A learned potential proposed the poses, r²SCAN+rVV10 relaxed the best, and the other functionals took its lowest structure, which they relaxed again on metals and left as it was elsewhere, so another form may be lower in them. Each value is for the lowest structure found in which the adsorbate stays whole, counted from the clean slab and the free adsorbate, and is negative for binding. A member that reacted in every start, or in effect in its lowest structure, is missing. Reactions weren't searched for and no barrier was calculated, so a member with no remark on a lower product may be only metastable too. Members can also differ in their cell, as each one's coverage shows, and unlike surfaces in their slab's thickness and in how fully they're ended."], "members": [{"member": "Ti(NMe2)4", "note": "0.9 per nm²; N bonded to the surface's Ti at 2.09 Å, with 1 Ti–N bond much stretched; the search also met a lower product of a reaction, at -3.46 eV in r²SCAN+rVV10; its class is unchecked against measurements; its own record has a doubt", "r²SCAN+rVV10": -1.47, "rev-vdW-DF2": -1.09, "RPBE-D3": -1.35, "HSE06-D3": -1.62, "ωB97M-V": -1.55}, {"member": "Zr(NMe2)4", "note": "0.9 per nm²; N bonded to the surface's Ti at 2.09 Å, with 2 Zr–N bonds much stretched; the search also met a lower product of a reaction, at -4.20 eV in r²SCAN+rVV10; its class is unchecked against measurements; its own record has a doubt", "r²SCAN+rVV10": -2.86, "rev-vdW-DF2": -2.27, "RPBE-D3": -2.27, "HSE06-D3": -3.0}, {"member": "Sn(NMe2)4", "note": "0.9 per nm²; N bonded to the surface's Ti at 2.37 Å; the search also met a lower product of a reaction, at -3.23 eV in r²SCAN+rVV10; its class is unchecked against measurements", "r²SCAN+rVV10": -2.13, "rev-vdW-DF2": -1.7, "RPBE-D3": -1.9, "HSE06-D3": -2.26, "ωB97M-V": -2.25}, {"member": "Hf(NMe2)4", "note": "0.9 per nm²; Hf bonded to the surface's O at 2.17 Å, with 2 Hf–N bonds much stretched; the search also met a lower product of a reaction, at -4.21 eV in r²SCAN+rVV10; its class is unchecked against measurements; its own record has a doubt", "r²SCAN+rVV10": -2.68, "rev-vdW-DF2": -2.1, "RPBE-D3": -2.07, "HSE06-D3": -2.81}], "agreement": {"margin": 0.05, "all methods": {"on_each_member's_sign": {"agree": 4, "disagree": 0}, "on_each_pair's_order": {"agree": 6, "disagree": 0}}, "rev-vdW-DF2 against r²SCAN+rVV10": {"on_each_member's_sign": {"agree": 4, "disagree": 0}, "on_each_pair's_order": {"agree": 6, "disagree": 0}, "mean_difference": 0.495, "mean_absolute_difference_as_percent_of_the_mean_size": 21.7, "mean_absolute_difference_in_changes_between_members_as_percent_of_their_mean_size": 16.5}, "RPBE-D3 against r²SCAN+rVV10": {"on_each_member's_sign": {"agree": 4, "disagree": 0}, "on_each_pair's_order": {"agree": 6, "disagree": 0}, "mean_difference": 0.388, "mean_absolute_difference_as_percent_of_the_mean_size": 17.0, "mean_absolute_difference_in_changes_between_members_as_percent_of_their_mean_size": 38.8}, "HSE06-D3 against r²SCAN+rVV10": {"on_each_member's_sign": {"agree": 4, "disagree": 0}, "on_each_pair's_order": {"agree": 6, "disagree": 0}, "mean_difference": -0.138, "mean_absolute_difference_as_percent_of_the_mean_size": 6.0, "mean_absolute_difference_in_changes_between_members_as_percent_of_their_mean_size": 1.5}, "ωB97M-V against r²SCAN+rVV10": {"on_each_member's_sign": {"agree": 2, "disagree": 0}, "on_each_pair's_order": {"agree": 1, "disagree": 0}, "mean_difference": -0.1, "mean_absolute_difference_as_percent_of_the_mean_size": 5.6, "mean_absolute_difference_in_changes_between_members_as_percent_of_their_mean_size": 6.1}}}]}